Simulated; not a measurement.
{"material": "P6₃/mmc NbSe₂(0001) on I4₁/a HfGeO₄(112)", "family": "metals on semiconductors and insulators", "design": {"substrate": "HfGeO4", "film": "NbSe2", "fit": 1}, "method": "One abrupt interface between two stoichiometric slabs in vacuum, at 0 K, with the film strained to the substrate. Indices are on the axes of each space group's standard setting. Each crystal was relaxed beforehand in r²SCAN+rVV10 in VASP. The learned potential PET-MAD ranked its faces and endings, and with D3 chose the arrangement, and but for magnetic metals and some other magnets set the film's thinning and inner displacements and each slab's far face, which DFT holds as they are. r²SCAN+rVV10 in our DFT code (PAW, 480 eV, dipole correction) relaxed up to 6 Å on each side of the interface, and the same atoms of each slab alone, for up to three pairs of endings. The values are those of the pair with the highest work of separation less the cost of its two cuts, which is the potential's less what the bare slabs gain in DFT. Band edges are those of the unstrained bulk crystals in HSE06, plus any spin–orbit shift from r²SCAN in VASP, lined up by the atoms' potentials in each slab's middle, and followed to the interface along any field there.", "check_against_measurements": {"summary": "The barriers were compared with published measurements on 249 pairs, whatever face was measured and with a pair's two barriers related by its measured gap, and were 0.45 eV off for electrons and 0.53 for holes (root mean square), with the largest misses on wide gaps. Their differences between two substrates under one metal beat predicting none, though for electrons only narrowly without the gaps of over 5 eV, but those between two metals on one substrate didn't: they were 0.44 eV off against 0.38, though 70% of those measured at 0.2 eV or more had the right sign. The works were compared with those of 62 pairs, mostly from liquid drops on ceramics or glass and then raised by 28% (the median by which the solid metals' calculated surface energies exceed their liquids' measured surface tensions), and were 0.76 J/m² too high on average, most of all on nitrides, SiC and diamond, and their differences were worse than predicting none (1.04 against 0.54 J/m²). The dipole is unchecked. Where two metals' barriers were calculated to differ by 0.65 eV or more, the measured difference was typically a third of that, so a ranking of metals is the calculation's, and may not hold in real contacts. The 25 electron barriers that were calculated at 0.6 eV or less, with 1.5 eV or more for holes, were 0.5 eV too low on average. About a fifth of the library was added after this comparison: most of its magnets, ordered alloys and semimetals, every crystal of over 24 atoms, and those with Pr, Nd or a noble gas. Eleven electron barriers with those metals, seven of them Cr's, were then 0.77 eV off, or 0.43 without Cr on BN, which was 2.2 eV too low. Three more were stopped unfinished.", "properties": {"electron barrier": {"bar": "missed, with an error in a change of substrate of 0.63 eV, against a bar of 0.40 and 1.31 for predicting no change", "least_change_taken_as_resolved": "0.65 eV"}, "hole barrier": {"bar": "missed, with an error in a change of substrate of 0.80 eV, against a bar of 0.40 and 1.71 for predicting no change", "least_change_taken_as_resolved": "0.8 eV"}}, "failed": {"a barrier's change between two metals on one substrate": "an error of 0.44 eV, against a bar of 0.40 and 0.38 for predicting no change", "work of separation": "an error in a change of 1.04 J/m², against a bar of 0.45 and 0.54 for predicting no change"}}, "known_limit": "Against measurements of liquid metals on crystals with a gap, this method's works of separation did worse than predicting no change. They are those of ideal, clean faces, and can be many times the measured ones, above all on diamond, SiC and nitrides. Our DFT code often warns that a k-mesh, which is shifted off Γ, lacks the crystal's symmetry. For 107 bulk crystals with that warning, the HSE06 gaps were within 0.1 eV of VASP's. Its effect on the slabs is untested.", "warnings": ["Nothing tests how far the two crystals would react in time, or whether this interface could be grown. Other faces, endings or oxygen contents can give very different values."], "substrate": {"formula": "HfGeO4", "space_group": "I4_1/a", "lattice_lengths_A": [4.846, 4.846, 10.453], "face": "(112)", "cells_in_the_ending": 1, "outer_planes_before_relaxing": "O, O₂ at 0.4 Å, Hf₂Ge₂O at 1.1 Å, O at 1.3 Å", "on_the_relaxed_bare_face": "each element's outermost atom lies at a depth of 0.0 Å for O, 1.0 Å for Ge and 1.0 Å for Hf", "hse06_gap_eV": 6.24, "r2scan_rvv10_gap_without_spin_orbit_coupling_eV": 5.04, "spin_orbit_coupling_included": true, "bare_ionisation_energy_eV": 8.73, "bare_electron_affinity_eV": 2.49}, "film": {"formula": "NbSe2", "space_group": "P6_3/mmc", "lattice_lengths_A": [3.467, 3.467, 12.687], "face": "(0001)", "cells_in_the_ending": 1, "outer_planes_before_relaxing": "Se, Nb at 1.7 Å", "on_the_relaxed_bare_face": "each element's outermost atom lies at a depth of 0.0 Å for Se and 1.7 Å for Nb", "note": "The lattice lengths are the unstrained crystal's, and the bare levels the strained film's.", "bare_work_function_eV": 5.81}, "fit": "4 cells of NbSe₂(0001) on 1 of HfGeO₄(112), with [1-100] along [11-1], in 42.8 Å² and 108 atoms; the film is strained by +4.1% and −1.2% in the plane and −0.9% along its normal", "values": {"electron_barrier_eV": 4.02, "hole_barrier_eV": 2.23, "work_of_separation_J_per_m2": 0.45, "shortest_distance_across_A": 2.88, "interface_dipole_eV": -0.7}, "standard_errors": {}, "definitions": {"electron_barrier_eV": "The substrate's conduction edge less the Fermi level.", "hole_barrier_eV": "The Fermi level less the substrate's valence edge.", "work_of_separation_J_per_m2": "The energy to part the interface into two relaxed slabs, with the film still strained.", "shortest_distance_across_A": "The shortest distance between an atom of the substrate and one of the film.", "interface_dipole_eV": "How far joining raises the film's levels against the substrate's, from where a common vacuum level puts them."}, "search": ["the learned potential PET-MAD, with D3's dispersion, relaxed 32 placings, and has a work of separation of 0.49 J/m² for this one", "HfGeO₄ ends, before relaxing and in one cell of its face, in O, O₂ at 0.4 Å, Hf₂Ge₂O at 1.1 Å, O at 1.3 Å", "NbSe₂ ends, before relaxing and in one cell of its face, in Se, Nb at 1.7 Å"], "other_endings": [], "bonding": "shortest distance across 2.88 Å (Se–O, the film's atom first); contacts within 1.17 times their covalent radii and 0.7 Å of both atoms' shortest: Se–Hf 4.7 per nm² at 3.28–3.29 Å", "structure": {"cell_A": [[6.249, 0.0, 0.0], [0.0, 6.853, 0.0], [0.0, 0.0, 44.8]], "symbols": "O O O O Hf Hf Ge Ge O O O O O O O O Hf Hf Ge Ge O O O O O O O O Hf Hf Ge Ge O O O O O O O O Hf Hf Ge Ge O O O O O O O O Hf Hf Ge Ge O O O O O O O O Hf Hf Ge Ge O O O O O O O O Hf Hf Ge Ge O O O O Se Nb Se Se Nb Se Se Nb Se Se Nb Se Se Nb Se Se Nb Se Se Nb Se Se Nb Se", "substrate_atoms": 84, "positions_from_the_learned_potential_A": [[2.7, 5.78, 6.93], [2.47, 1.77, 7.38], [4.71, 3.28, 7.2], [5.19, 0.23, 7.56], [4.27, 5.14, 7.98], [1.33, 6.74, 8.05], [4.27, 1.76, 7.92], [1.38, 3.24, 8.13], [0.43, 4.76, 7.91], [0.53, 1.87, 8.79], [2.75, 3.93, 8.95], [3.03, 6.62, 9.2], [4.4, 2.03, 9.72], [4.7, 4.81, 10.08], [0.51, 6.57, 10.07], [0.87, 3.6, 10.7], [6.18, 1.69, 10.86], [3.12, 3.42, 10.92], [6.22, 5.1, 10.91], [3.1, 0.02, 10.93], [2.16, 1.51, 11.11], [2.57, 5.35, 11.65], [4.66, 0.34, 11.69], [4.88, 3.1, 12.03], [0.09, 5.47, 12.64], [0.31, 1.39, 12.97], [2.4, 3.23, 13.02], [2.76, 0.2, 13.57], [1.86, 5.14, 13.77], [4.98, -0.0, 13.77], [1.86, 1.71, 13.77], [4.98, 3.43, 13.77], [4.08, 4.94, 13.97], [4.44, 1.91, 14.51], [0.29, 3.75, 14.56], [0.51, 6.53, 14.89], [1.97, 2.04, 15.5], [2.19, 4.81, 15.84], [4.28, 6.65, 15.88], [4.64, 3.63, 16.43], [3.74, 1.71, 16.63], [0.61, 3.43, 16.63], [3.74, 5.14, 16.63], [0.61, -0.0, 16.63], [5.96, 1.51, 16.83], [0.07, 5.34, 17.38], [2.17, 0.33, 17.42], [2.38, 3.1, 17.76], [3.85, 5.47, 18.37], [4.07, 1.39, 18.71], [6.16, 3.23, 18.75], [0.27, 0.2, 19.3], [5.62, 5.14, 19.5], [2.49, -0.0, 19.5], [5.62, 1.71, 19.5], [2.49, 3.43, 19.5], [1.59, 4.94, 19.7], [1.95, 1.91, 20.24], [4.04, 3.75, 20.29], [4.26, 6.53, 20.62], [5.72, 2.04, 21.23], [5.94, 4.81, 21.57], [1.79, 6.64, 21.61], [2.19, 3.63, 22.16], [1.25, 1.72, 22.34], [4.4, 3.44, 22.4], [1.25, 5.12, 22.33], [4.38, 0.03, 22.35], [3.48, 1.54, 22.54], [3.85, 5.41, 23.2], [5.91, 0.34, 23.17], [6.18, 3.12, 23.51], [1.32, 5.39, 24.05], [1.62, 1.25, 24.33], [3.81, 3.25, 24.52], [3.95, 0.35, 25.32], [3.04, 5.25, 25.23], [0.06, 0.03, 25.25], [2.98, 1.88, 25.25], [0.06, 3.42, 25.29], [5.4, 4.94, 25.65], [5.85, 1.9, 26.01], [1.82, 3.43, 25.88], [1.66, 6.28, 26.28], [2.0, 6.83, 37.87], [4.06, 6.83, 36.22], [2.0, 6.83, 34.6], [3.07, 1.68, 31.68], [4.13, 6.84, 30.03], [3.09, 1.69, 28.34], [2.0, 3.4, 37.87], [4.06, 3.4, 36.22], [2.0, 3.4, 34.6], [3.12, 5.1, 31.68], [4.18, 3.36, 30.06], [3.13, 5.08, 28.43], [5.13, 1.69, 37.87], [0.94, 1.69, 36.22], [5.13, 1.69, 34.6], [6.23, 3.39, 31.71], [1.03, 1.69, 30.03], [6.23, 3.43, 28.48], [5.13, 5.11, 37.87], [0.94, 5.12, 36.22], [5.13, 5.12, 34.6], [6.2, 6.83, 31.68], [1.05, 5.12, 30.08], [6.19, 6.82, 28.46]], "relaxed_positions_A": [[2.7, 5.78, 6.93], [2.47, 1.77, 7.38], [4.71, 3.28, 7.2], [5.19, 0.23, 7.56], [4.27, 5.14, 7.98], [1.33, 6.74, 8.05], [4.27, 1.76, 7.92], [1.38, 3.24, 8.13], [0.43, 4.76, 7.91], [0.53, 1.87, 8.79], [2.75, 3.93, 8.95], [3.03, 6.62, 9.2], [4.4, 2.03, 9.72], [4.7, 4.81, 10.08], [0.51, 6.57, 10.07], [0.87, 3.6, 10.7], [6.18, 1.69, 10.86], [3.12, 3.42, 10.92], [6.22, 5.1, 10.91], [3.1, 0.02, 10.93], [2.16, 1.51, 11.11], [2.57, 5.35, 11.65], [4.66, 0.34, 11.69], [4.88, 3.1, 12.03], [0.09, 5.47, 12.64], [0.31, 1.39, 12.97], [2.4, 3.23, 13.02], [2.76, 0.2, 13.57], [1.86, 5.14, 13.77], [4.98, 0.0, 13.77], [1.86, 1.71, 13.77], [4.98, 3.43, 13.77], [4.08, 4.94, 13.97], [4.44, 1.91, 14.51], [0.29, 3.75, 14.56], [0.51, 6.53, 14.89], [1.97, 2.04, 15.5], [2.19, 4.81, 15.84], [4.28, 6.65, 15.88], [4.64, 3.63, 16.43], [3.74, 1.71, 16.63], [0.61, 3.43, 16.63], [3.74, 5.14, 16.63], [0.61, 0.0, 16.63], [5.96, 1.51, 16.83], [0.07, 5.34, 17.38], [2.17, 0.33, 17.42], [2.38, 3.1, 17.76], [3.85, 5.47, 18.37], [4.07, 1.39, 18.71], [6.16, 3.23, 18.75], [0.27, 0.2, 19.3], [5.62, 5.14, 19.5], [2.49, 0.0, 19.5], [5.62, 1.71, 19.5], [2.49, 3.43, 19.5], [1.59, 4.94, 19.7], [1.95, 1.91, 20.24], [4.04, 3.75, 20.29], [4.26, 6.53, 20.62], [5.72, 2.04, 21.23], [5.94, 4.81, 21.56], [1.79, 6.64, 21.61], [2.18, 3.64, 22.16], [1.24, 1.72, 22.34], [4.4, 3.45, 22.4], [1.24, 5.12, 22.34], [4.38, 0.03, 22.35], [3.48, 1.54, 22.55], [3.84, 5.42, 23.2], [5.91, 0.33, 23.17], [6.19, 3.13, 23.51], [1.31, 5.38, 24.06], [1.61, 1.24, 24.32], [3.8, 3.26, 24.5], [3.93, 0.36, 25.33], [3.04, 5.25, 25.23], [0.06, 0.02, 25.26], [2.97, 1.89, 25.21], [0.06, 3.41, 25.29], [5.4, 4.94, 25.66], [5.85, 1.89, 26.01], [1.83, 3.41, 25.88], [1.66, 6.28, 26.28], [2.0, 6.82, 38.09], [4.06, 6.82, 36.44], [2.0, 6.82, 34.82], [3.08, 1.68, 31.79], [4.14, 6.84, 30.15], [3.08, 1.68, 28.46], [2.0, 3.39, 38.09], [4.06, 3.4, 36.44], [2.0, 3.39, 34.82], [3.13, 5.1, 31.79], [4.17, 3.36, 30.16], [3.14, 5.08, 28.51], [5.12, 1.68, 38.09], [0.93, 1.68, 36.44], [5.12, 1.68, 34.82], [6.23, 3.39, 31.81], [1.02, 1.68, 30.14], [6.23, 3.42, 28.55], [5.12, 5.11, 38.09], [0.93, 5.11, 36.44], [5.12, 5.11, 34.82], [6.21, 6.82, 31.8], [1.04, 5.12, 30.17], [6.19, 6.81, 28.54]], "largest_force_eV_per_A": 0.061}, "run_times": ["structure search with the learned potential PET-MAD and D3 (108 atoms): 197 s on 16 vCPUs (Intel Xeon).", "r²SCAN+rVV10 potentials and edges of a bulk crystal in our DFT code (12 atoms): 6 s on 16 vCPUs (AMD EPYC).", "HSE06 band edges of a bulk crystal in our DFT code (12 atoms): 11 s on 16 vCPUs (AMD EPYC).", "r²SCAN+rVV10 relaxation of a slab in our DFT code, 3 runs (24 to 108 atoms): 55 to 228 s each on 16 vCPUs (AMD EPYC, Intel Xeon).", "r²SCAN+rVV10 single point of a slab in our DFT code, 3 runs (24 to 108 atoms): 28 to 509 s each on 16 vCPUs (AMD EPYC, Intel Xeon)."]}